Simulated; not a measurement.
{"material": "Cmc2₁ Si₂N₂O(100) on P6₃mc InN(10-10)", "family": "junctions of semiconductors and insulators", "design": {"substrate": "InN", "film": "Si2N2O", "fit": 1}, "method": "One abrupt interface between two stoichiometric slabs in vacuum, at 0 K, with the film strained to the substrate. Indices are on the axes of each space group's standard setting. Each crystal was relaxed beforehand in r²SCAN+rVV10 in VASP. The learned potential PET-MAD ranked its faces and endings, and with D3 chose the arrangement, and but for magnetic metals and some other magnets set the film's thinning and inner displacements and each slab's far face, which DFT holds as they are. r²SCAN+rVV10 in our DFT code (PAW, 480 eV, dipole correction) relaxed up to 6 Å on each side of the interface, and the same atoms of each slab alone, for up to three pairs of endings. The values are those of the pair with the highest work of separation less the cost of its two cuts, which is the potential's. That pair's bare film is then compared, by its shape, with a table, made once beforehand, of the substrates that this library's calculations relaxed for the same cut of its face. Here the most like of them lies clearly above the lowest in a cell that tiles this one, of those with no more paired anions. So the film is also started from that lowest slab, strained to fit, and relaxed and run in the same way as the search's. It ends 0.36 J/m² lower, so the work of separation, the film's bare levels and the dipole are that film's. The field that carries the film's band edges to the interface in the joined cell is still fitted with the search's own film. Band edges are those of the unstrained bulk crystals in HSE06, plus any spin–orbit shift, lined up by the atoms' potentials in each slab's middle, and followed to the interface along any field there. The spin–orbit shifts of InN are HSE06's own, on that build. They're how far the whole zone's edges move, against the mean potential, when the coupling is turned on.", "check_against_measurements": {"summary": "The valence offsets were compared with published measurements on 103 pairs, whatever face was measured, and the conduction offsets on 40, many of them derived from measured gaps. They were 0.91 and 0.93 eV off (root mean square). Half of the valence offsets were within 0.38 eV, but 19 missed by over 1 eV, and the worst by 3.9 eV. Sorted afterwards, those with a face that is said to be made neutral by a partly filled plane, or with a warning of a field, did no better than predicting no change, and those with a gap of over 6 eV were about 1.2 eV off. The work and the dipole are unchecked. About a fifth of the library was added after this comparison: most of its magnets, ordered alloys and semimetals, every crystal of over 24 atoms, and those with Pr, Nd or a noble gas.", "properties": {"valence offset": {"bar": "missed, with a mean error in a change of 0.92 eV, against a bar of 0.35 and 1.76 for predicting no change", "least_change_taken_as_resolved": "0.95 eV"}, "conduction offset": {"bar": "missed, with a mean error in a change of 0.70 eV, against a bar of 0.35 and 1.42 for predicting no change", "least_change_taken_as_resolved": "0.95 eV"}}}, "warnings": ["Nothing tests how far the two crystals would react in time, or whether this interface could be grown. Other faces, endings or oxygen contents can give very different values."], "caution": "Some of these results are doubtful; see the notes after them.", "substrate": {"formula": "InN", "space_group": "P6_3mc", "lattice_lengths_A": [3.54, 3.54, 5.723], "face": "(10-10)", "cells_in_the_ending": 1, "outer_planes_before_relaxing": "InN, InN at 1.0 Å", "on_the_relaxed_bare_face": "each element's outermost atom lies at a depth of 0.0 Å for N and 0.3 Å for In", "hse06_gap_eV": 0.68, "r2scan_rvv10_gap_without_spin_orbit_coupling_eV": 0.04, "spin_orbit_coupling_included": true, "bare_ionisation_energy_eV": 5.89, "bare_electron_affinity_eV": 5.21}, "film": {"formula": "Si2N2O", "space_group": "Cmc2_1", "lattice_lengths_A": [8.874, 5.489, 4.849], "face": "(100)", "cells_in_the_ending": 1, "outer_planes_before_relaxing": "O, Si₂ at 1.6 Å, N₂ at 1.9 Å, N₂ at 2.5 Å (the cut goes through a plane of O₂, and leaves it partly filled, with O)", "on_the_relaxed_bare_face": "each element's outermost atom lies at a depth of 0.0 Å for O, 1.2 Å for Si and 1.4 Å for N", "note": "The lattice lengths are the unstrained crystal's, and the bare levels the strained film's.", "hse06_gap_eV": 6.65, "r2scan_rvv10_gap_without_spin_orbit_coupling_eV": 5.54, "spin_orbit_coupling_included": false, "bare_ionisation_energy_eV": 8.07, "bare_electron_affinity_eV": 1.42}, "fit": "3 cells of Si₂N₂O(100) on 4 of InN(10-10), with [010] along [0001], in 81.0 Å² and 278 atoms; the film is strained by +4.3% and −2.6% in the plane and −0.6% along its normal", "values": {"valence_offset_eV": -1.51, "conduction_offset_eV": 4.45, "work_of_separation_J_per_m2": 2.34, "shortest_distance_across_A": 1.7, "interface_dipole_eV": 0.66, "alignment": "straddling (type I), with the lower conduction edge in InN and the higher valence edge in InN"}, "standard_errors": {}, "definitions": {"valence_offset_eV": "The film's valence edge less the substrate's.", "conduction_offset_eV": "The film's conduction edge less the substrate's.", "work_of_separation_J_per_m2": "The energy to part the interface into two relaxed slabs, with the film still strained.", "shortest_distance_across_A": "The shortest distance between an atom of the substrate and one of the film.", "interface_dipole_eV": "How far joining raises the film's levels against the substrate's, from where a common vacuum level puts them."}, "search": ["the learned potential PET-MAD, with D3's dispersion, relaxed 32 placings, and has a work of separation of 2.60 J/m² for this one, against its own bare slabs", "InN ends, before relaxing and in one cell of its face, in InN, InN at 1.0 Å", "Si₂N₂O ends, before relaxing and in one cell of its face, in O, Si₂ at 1.6 Å, N₂ at 1.9 Å, N₂ at 2.5 Å (the cut goes through a plane of O₂, and leaves it partly filled, with O)"], "other_endings": [], "bonding": "shortest distance across 1.70 Å (Si–N, the film's atom first); contacts within 1.17 times their covalent radii and 0.7 Å of both atoms' shortest: Si–N 3.7 per nm² at 1.70–1.79 Å, O–In 6.2 per nm² at 2.03–2.17 Å", "structure": {"cell_A": [[0.0, 5.723, 0.0], [-14.162, 0.0, 0.0], [0.0, 0.0, 60.48]], "symbols": "In N In N In N In N In N In N In N In N In N In N In N In N In N In N In N In N In N In N In N In N In N In N In N In N In N In N In N In N In N In N In N In N In N In N In N In N In N In N In N In N In N In N In N In N In N In N In N In N In N In N In N In N In N In N In N In N In N In N In N In N In N In N In N In N O Si Si N N N N Si Si O O Si Si N N N N Si Si O O Si Si N N N N Si Si O O Si Si N N N N Si Si O O Si Si N N N N Si Si O O Si Si N N N N Si Si O O Si Si N N N N Si Si O O Si Si N N N N Si Si O O Si Si N N N N Si Si O O Si Si N N N N Si Si O O Si Si N N N N Si Si O O Si Si N N N N Si Si O O Si Si N N N N Si Si O O Si Si N N N N Si Si O O Si Si N N N N Si Si O", "substrate_atoms": 128, "positions_from_the_learned_potential_A": [[-8.85, 5.55, 7.84], [-8.85, 3.54, 7.55], [-10.62, 2.88, 8.48], [-10.62, 0.72, 8.56], [-7.08, 5.71, 10.67], [-7.08, 3.56, 10.6], [-8.85, 2.89, 11.62], [-8.85, 0.71, 11.63], [-8.85, 0.01, 13.67], [-8.85, 3.57, 13.67], [-10.62, 2.87, 14.69], [-10.62, 0.7, 14.69], [-7.08, 0.01, 16.74], [-7.08, 3.57, 16.74], [-8.85, 2.87, 17.76], [-8.85, 0.7, 17.76], [-8.85, 0.01, 19.8], [-8.85, 3.57, 19.8], [-10.62, 2.87, 20.83], [-10.62, 0.7, 20.83], [-7.08, 0.01, 22.87], [-7.08, 3.57, 22.87], [-8.85, 2.87, 23.89], [-8.85, 0.7, 23.89], [-8.88, 5.72, 25.93], [-8.88, 3.57, 25.9], [-10.6, 2.8, 26.84], [-10.65, 0.64, 27.13], [-6.98, 0.29, 29.02], [-7.2, 3.92, 28.83], [-8.77, 3.08, 29.95], [-7.89, 1.33, 30.67], [-5.31, 5.55, 7.84], [-5.31, 3.54, 7.55], [-7.08, 2.88, 8.48], [-7.08, 0.72, 8.56], [-3.54, 5.71, 10.67], [-3.54, 3.56, 10.6], [-5.31, 2.89, 11.62], [-5.31, 0.71, 11.63], [-5.31, 0.01, 13.67], [-5.31, 3.57, 13.67], [-7.08, 2.87, 14.69], [-7.08, 0.7, 14.69], [-3.54, 0.01, 16.74], [-3.54, 3.57, 16.74], [-5.31, 2.87, 17.76], [-5.31, 0.7, 17.76], [-5.31, 0.01, 19.8], [-5.31, 3.57, 19.8], [-7.08, 2.87, 20.83], [-7.08, 0.7, 20.83], [-3.54, 0.01, 22.87], [-3.54, 3.57, 22.87], [-5.31, 2.87, 23.89], [-5.31, 0.7, 23.89], [-5.31, 0.12, 25.98], [-5.31, 3.67, 25.91], [-7.06, 2.95, 26.92], [-7.19, 0.81, 26.88], [-3.56, 0.29, 28.97], [-3.4, 3.91, 28.86], [-5.33, 3.22, 29.73], [-5.25, 1.42, 28.9], [-1.77, 5.55, 7.84], [-1.77, 3.54, 7.55], [-3.54, 2.88, 8.48], [-3.54, 0.72, 8.56], [-0.0, 5.71, 10.67], [-0.0, 3.56, 10.6], [-1.77, 2.89, 11.62], [-1.77, 0.71, 11.63], [-1.77, 0.01, 13.67], [-1.77, 3.57, 13.67], [-3.54, 2.87, 14.69], [-3.54, 0.7, 14.69], [-0.0, 0.01, 16.74], [-0.0, 3.57, 16.74], [-1.77, 2.87, 17.76], [-1.77, 0.7, 17.76], [-1.77, 0.01, 19.8], [-1.77, 3.57, 19.8], [-3.54, 2.87, 20.83], [-3.54, 0.7, 20.83], [-0.0, 0.01, 22.87], [-0.0, 3.57, 22.87], [-1.77, 2.87, 23.89], [-1.77, 0.7, 23.89], [-1.71, 0.01, 25.93], [-1.75, 3.59, 25.9], [-3.57, 2.94, 26.93], [-3.42, 0.8, 26.84], [-0.11, 0.07, 29.3], [-14.11, 3.61, 28.81], [-1.77, 3.14, 29.88], [-2.15, 1.14, 30.44], [-12.39, 5.55, 7.84], [-12.39, 3.54, 7.55], [-0.0, 2.88, 8.48], [-0.0, 0.72, 8.56], [-10.62, 5.71, 10.67], [-10.62, 3.56, 10.6], [-12.39, 2.89, 11.62], [-12.39, 0.71, 11.63], [-12.39, 0.01, 13.67], [-12.39, 3.57, 13.67], [-14.16, 2.87, 14.69], [-14.16, 0.7, 14.69], [-10.62, 0.01, 16.74], [-10.62, 3.57, 16.74], [-12.39, 2.87, 17.76], [-12.39, 0.7, 17.76], [-12.39, 0.01, 19.8], [-12.39, 3.57, 19.8], [-14.16, 2.87, 20.83], [-14.16, 0.7, 20.83], [-10.62, 0.01, 22.87], [-10.62, 3.57, 22.87], [-12.39, 2.87, 23.89], [-12.39, 0.7, 23.89], [-12.42, 5.71, 25.98], [-12.38, 3.55, 25.92], [-0.02, 2.84, 26.83], [-14.14, 0.69, 27.19], [-10.75, 5.59, 29.13], [-10.63, 3.43, 28.86], [-12.43, 2.81, 29.67], [-12.33, 0.85, 30.45], [-7.61, 3.97, 52.93], [-12.02, 3.81, 51.45], [-9.59, 2.18, 50.86], [-10.36, 3.65, 50.85], [-7.95, 2.22, 50.81], [-7.95, 5.06, 50.33], [-10.34, 0.76, 50.41], [-9.6, 4.95, 50.0], [-12.0, 0.86, 49.99], [-7.49, 1.2, 48.41], [-9.9, 4.7, 48.42], [-11.96, 0.92, 46.84], [-9.6, 4.95, 46.84], [-10.3, 0.78, 46.46], [-7.94, 5.09, 46.46], [-7.94, 2.23, 45.96], [-10.3, 3.64, 45.96], [-9.6, 2.09, 45.58], [-11.96, 3.78, 45.58], [-7.5, 4.08, 44.01], [-9.86, 1.79, 44.01], [-11.96, 3.78, 42.43], [-9.6, 2.09, 42.43], [-10.3, 3.64, 42.05], [-7.94, 2.23, 42.05], [-7.94, 5.1, 41.55], [-10.3, 0.78, 41.55], [-9.6, 4.95, 41.17], [-11.96, 0.92, 41.17], [-7.5, 1.22, 39.6], [-9.86, 4.66, 39.6], [-11.96, 0.92, 38.02], [-9.6, 4.95, 38.02], [-10.3, 0.78, 37.64], [-7.94, 5.09, 37.65], [-7.94, 2.23, 37.14], [-10.3, 3.64, 37.14], [-9.6, 2.09, 36.76], [-11.96, 3.78, 36.76], [-7.55, 4.11, 35.22], [-9.89, 1.83, 35.19], [-11.99, 3.81, 33.6], [-9.64, 2.19, 33.62], [-10.33, 3.75, 33.28], [-8.0, 2.37, 33.22], [-7.97, 5.23, 32.84], [-10.39, 0.9, 32.71], [-9.61, 5.1, 32.44], [-12.04, 0.91, 32.22], [-9.76, 4.77, 30.86], [-12.34, 3.97, 52.93], [-2.58, 3.81, 51.45], [-0.15, 2.18, 50.86], [-0.92, 3.65, 50.85], [-12.68, 2.22, 50.81], [-12.67, 5.06, 50.33], [-0.9, 0.76, 50.41], [-0.16, 4.95, 50.0], [-2.56, 0.86, 49.99], [-12.22, 1.2, 48.41], [-0.46, 4.7, 48.42], [-2.52, 0.92, 46.84], [-0.16, 4.95, 46.84], [-0.86, 0.78, 46.46], [-12.66, 5.09, 46.46], [-12.66, 2.23, 45.96], [-0.86, 3.64, 45.96], [-0.16, 2.09, 45.58], [-2.52, 3.78, 45.58], [-12.22, 4.08, 44.01], [-0.42, 1.79, 44.01], [-2.52, 3.78, 42.43], [-0.16, 2.09, 42.43], [-0.86, 3.64, 42.05], [-12.66, 2.23, 42.05], [-12.66, 5.1, 41.55], [-0.86, 0.78, 41.55], [-0.16, 4.95, 41.17], [-2.52, 0.92, 41.17], [-12.22, 1.22, 39.6], [-0.42, 4.66, 39.6], [-2.52, 0.92, 38.02], [-0.16, 4.95, 38.02], [-0.86, 0.78, 37.64], [-12.66, 5.09, 37.65], [-12.66, 2.23, 37.14], [-0.86, 3.64, 37.14], [-0.16, 2.09, 36.76], [-2.52, 3.78, 36.76], [-12.28, 4.0, 35.18], [-0.33, 1.76, 35.2], [-2.59, 3.84, 33.6], [-0.17, 2.14, 33.65], [-0.9, 3.7, 33.44], [-12.72, 2.31, 33.05], [-12.71, 5.13, 32.79], [-0.88, 0.83, 32.85], [-0.23, 5.0, 32.54], [-2.45, 0.97, 32.17], [-0.66, 4.6, 31.04], [-2.89, 3.97, 52.93], [-7.3, 3.81, 51.45], [-4.87, 2.18, 50.86], [-5.64, 3.65, 50.85], [-3.23, 2.22, 50.81], [-3.23, 5.06, 50.33], [-5.62, 0.76, 50.41], [-4.88, 4.95, 50.0], [-7.28, 0.86, 49.99], [-2.77, 1.2, 48.41], [-5.18, 4.7, 48.42], [-7.24, 0.92, 46.84], [-4.88, 4.95, 46.84], [-5.58, 0.78, 46.46], [-3.22, 5.09, 46.46], [-3.22, 2.23, 45.96], [-5.58, 3.64, 45.96], [-4.88, 2.09, 45.58], [-7.24, 3.78, 45.58], [-2.78, 4.08, 44.01], [-5.14, 1.79, 44.01], [-7.24, 3.78, 42.43], [-4.88, 2.09, 42.43], [-5.58, 3.64, 42.05], [-3.22, 2.23, 42.05], [-3.22, 5.1, 41.55], [-5.58, 0.78, 41.55], [-4.88, 4.95, 41.17], [-7.24, 0.92, 41.17], [-2.78, 1.22, 39.6], [-5.14, 4.66, 39.6], [-7.24, 0.92, 38.02], [-4.88, 4.95, 38.02], [-5.58, 0.78, 37.64], [-3.22, 5.09, 37.65], [-3.22, 2.23, 37.14], [-5.58, 3.64, 37.14], [-4.88, 2.09, 36.76], [-7.24, 3.78, 36.76], [-2.9, 4.04, 35.19], [-5.07, 1.85, 35.16], [-7.26, 3.88, 33.64], [-4.9, 2.19, 33.57], [-5.59, 3.77, 33.3], [-3.26, 2.32, 33.02], [-3.25, 5.2, 32.69], [-5.67, 0.94, 32.7], [-4.95, 5.11, 32.39], [-7.35, 1.06, 32.25], [-5.31, 4.92, 30.84]], "relaxed_positions_A": [[-8.85, 5.55, 7.84], [-8.85, 3.54, 7.55], [-10.62, 2.88, 8.48], [-10.62, 0.72, 8.56], [-7.08, 5.71, 10.67], [-7.08, 3.56, 10.6], [-8.85, 2.89, 11.62], [-8.85, 0.71, 11.63], [-8.85, 0.01, 13.67], [-8.85, 3.57, 13.67], [-10.62, 2.87, 14.69], [-10.62, 0.7, 14.69], [-7.08, 0.01, 16.74], [-7.08, 3.57, 16.74], [-8.85, 2.87, 17.76], [-8.85, 0.7, 17.76], [-8.85, 0.01, 19.8], [-8.85, 3.57, 19.8], [-10.62, 2.87, 20.83], [-10.62, 0.7, 20.83], [-7.08, 0.01, 22.87], [-7.08, 3.57, 22.87], [-8.85, 2.87, 23.89], [-8.85, 0.7, 23.89], [-8.88, 5.72, 25.94], [-8.88, 3.57, 25.9], [-10.6, 2.8, 26.85], [-10.65, 0.64, 27.13], [-6.98, 0.29, 29.03], [-7.2, 3.92, 28.83], [-8.78, 3.09, 29.95], [-7.88, 1.35, 30.67], [-5.31, 5.55, 7.84], [-5.31, 3.54, 7.55], [-7.08, 2.88, 8.48], [-7.08, 0.72, 8.56], [-3.54, 5.71, 10.67], [-3.54, 3.56, 10.6], [-5.31, 2.89, 11.62], [-5.31, 0.71, 11.63], [-5.31, 0.01, 13.67], [-5.31, 3.57, 13.67], [-7.08, 2.87, 14.69], [-7.08, 0.7, 14.69], [-3.54, 0.01, 16.74], [-3.54, 3.57, 16.74], [-5.31, 2.87, 17.76], [-5.31, 0.7, 17.76], [-5.31, 0.01, 19.8], [-5.31, 3.57, 19.8], [-7.08, 2.87, 20.83], [-7.08, 0.7, 20.83], [-3.54, 0.01, 22.87], [-3.54, 3.57, 22.87], [-5.31, 2.87, 23.89], [-5.31, 0.7, 23.89], [-5.31, 0.12, 25.99], [-5.31, 3.67, 25.9], [-7.06, 2.94, 26.92], [-7.19, 0.8, 26.87], [-3.56, 0.28, 28.97], [-3.42, 3.91, 28.87], [-5.34, 3.19, 29.76], [-5.25, 1.42, 28.87], [-1.77, 5.55, 7.84], [-1.77, 3.54, 7.55], [-3.54, 2.88, 8.48], [-3.54, 0.72, 8.56], [-0.0, 5.71, 10.67], [-0.0, 3.56, 10.6], [-1.77, 2.89, 11.62], [-1.77, 0.71, 11.63], [-1.77, 0.01, 13.67], [-1.77, 3.57, 13.67], [-3.54, 2.87, 14.69], [-3.54, 0.7, 14.69], [0.0, 0.01, 16.74], [0.0, 3.57, 16.74], [-1.77, 2.87, 17.76], [-1.77, 0.7, 17.76], [-1.77, 0.01, 19.8], [-1.77, 3.57, 19.8], [-3.54, 2.87, 20.83], [-3.54, 0.7, 20.83], [0.0, 0.01, 22.87], [0.0, 3.57, 22.87], [-1.77, 2.87, 23.89], [-1.77, 0.7, 23.89], [-1.71, 0.0, 25.94], [-1.76, 3.58, 25.89], [-3.57, 2.93, 26.94], [-3.41, 0.79, 26.83], [-0.11, 0.08, 29.32], [-14.13, 3.63, 28.8], [-1.78, 3.15, 29.89], [-2.16, 1.15, 30.45], [-12.39, 5.55, 7.84], [-12.39, 3.54, 7.55], [0.0, 2.88, 8.48], [-0.0, 0.72, 8.56], [-10.62, 5.71, 10.67], [-10.62, 3.56, 10.6], [-12.39, 2.89, 11.62], [-12.39, 0.71, 11.63], [-12.39, 0.01, 13.67], [-12.39, 3.57, 13.67], [-14.16, 2.87, 14.69], [-14.16, 0.7, 14.69], [-10.62, 0.01, 16.74], [-10.62, 3.57, 16.74], [-12.39, 2.87, 17.76], [-12.39, 0.7, 17.76], [-12.39, 0.01, 19.8], [-12.39, 3.57, 19.8], [-14.16, 2.87, 20.83], [-14.16, 0.7, 20.83], [-10.62, 0.01, 22.87], [-10.62, 3.57, 22.87], [-12.39, 2.87, 23.89], [-12.39, 0.7, 23.89], [-12.42, 5.71, 25.99], [-12.38, 3.55, 25.91], [-0.02, 2.84, 26.84], [-14.14, 0.69, 27.19], [-10.75, 5.61, 29.15], [-10.65, 3.45, 28.86], [-12.45, 2.85, 29.7], [-12.32, 0.87, 30.46], [-7.62, 3.97, 52.94], [-12.03, 3.81, 51.46], [-9.59, 2.19, 50.87], [-10.37, 3.65, 50.86], [-7.96, 2.22, 50.82], [-7.95, 5.06, 50.34], [-10.34, 0.77, 50.42], [-9.6, 4.95, 50.01], [-12.01, 0.86, 50.0], [-7.5, 1.2, 48.42], [-9.9, 4.7, 48.43], [-11.97, 0.92, 46.85], [-9.61, 4.96, 46.85], [-10.31, 0.78, 46.47], [-7.95, 5.1, 46.47], [-7.95, 2.24, 45.97], [-10.31, 3.64, 45.97], [-9.61, 2.1, 45.59], [-11.97, 3.78, 45.59], [-7.5, 4.08, 44.02], [-9.87, 1.8, 44.02], [-11.97, 3.78, 42.44], [-9.61, 2.1, 42.44], [-10.31, 3.64, 42.06], [-7.95, 2.24, 42.06], [-7.95, 5.1, 41.56], [-10.31, 0.78, 41.56], [-9.61, 4.96, 41.18], [-11.97, 0.92, 41.18], [-7.5, 1.22, 39.61], [-9.87, 4.66, 39.61], [-11.97, 0.92, 38.03], [-9.61, 4.96, 38.03], [-10.31, 0.78, 37.66], [-7.95, 5.1, 37.66], [-7.95, 2.24, 37.15], [-10.31, 3.64, 37.15], [-9.61, 2.1, 36.77], [-11.97, 3.78, 36.77], [-7.56, 4.11, 35.23], [-9.9, 1.82, 35.2], [-11.99, 3.81, 33.61], [-9.64, 2.19, 33.63], [-10.33, 3.74, 33.28], [-7.99, 2.36, 33.24], [-7.96, 5.23, 32.83], [-10.38, 0.9, 32.71], [-9.6, 5.09, 32.45], [-12.03, 0.91, 32.22], [-9.75, 4.78, 30.87], [-12.34, 3.97, 52.94], [-2.59, 3.81, 51.46], [-0.15, 2.19, 50.87], [-0.92, 3.65, 50.86], [-12.68, 2.22, 50.82], [-12.67, 5.06, 50.34], [-0.9, 0.77, 50.42], [-0.16, 4.95, 50.01], [-2.56, 0.86, 50.0], [-12.22, 1.2, 48.42], [-0.46, 4.7, 48.43], [-2.53, 0.92, 46.85], [-0.17, 4.96, 46.85], [-0.87, 0.78, 46.47], [-12.67, 5.1, 46.47], [-12.67, 2.24, 45.97], [-0.87, 3.64, 45.97], [-0.17, 2.1, 45.59], [-2.52, 3.78, 45.59], [-12.23, 4.08, 44.02], [-0.43, 1.8, 44.02], [-2.53, 3.78, 42.44], [-0.17, 2.1, 42.44], [-0.87, 3.64, 42.06], [-12.67, 2.24, 42.06], [-12.67, 5.1, 41.56], [-0.87, 0.78, 41.56], [-0.17, 4.96, 41.18], [-2.52, 0.92, 41.18], [-12.23, 1.22, 39.61], [-0.43, 4.66, 39.61], [-2.53, 0.92, 38.03], [-0.17, 4.96, 38.03], [-0.87, 0.78, 37.66], [-12.67, 5.1, 37.66], [-12.67, 2.24, 37.15], [-0.87, 3.64, 37.15], [-0.17, 2.1, 36.77], [-2.52, 3.78, 36.77], [-12.29, 4.01, 35.19], [-0.35, 1.76, 35.22], [-2.59, 3.84, 33.61], [-0.17, 2.14, 33.66], [-0.9, 3.69, 33.44], [-12.72, 2.31, 33.06], [-12.7, 5.13, 32.77], [-0.88, 0.83, 32.84], [-0.23, 4.99, 32.55], [-2.45, 0.97, 32.18], [-0.66, 4.6, 31.04], [-2.9, 3.97, 52.94], [-7.31, 3.81, 51.46], [-4.87, 2.19, 50.87], [-5.64, 3.65, 50.86], [-3.24, 2.22, 50.82], [-3.23, 5.06, 50.34], [-5.62, 0.77, 50.42], [-4.88, 4.95, 50.01], [-7.28, 0.86, 50.0], [-2.78, 1.2, 48.42], [-5.18, 4.7, 48.43], [-7.25, 0.92, 46.85], [-4.89, 4.96, 46.85], [-5.59, 0.78, 46.47], [-3.23, 5.1, 46.47], [-3.23, 2.24, 45.97], [-5.59, 3.64, 45.97], [-4.89, 2.1, 45.59], [-7.25, 3.78, 45.59], [-2.78, 4.08, 44.02], [-5.15, 1.8, 44.02], [-7.25, 3.78, 42.44], [-4.89, 2.1, 42.44], [-5.59, 3.64, 42.06], [-3.23, 2.24, 42.06], [-3.23, 5.1, 41.56], [-5.59, 0.78, 41.56], [-4.89, 4.96, 41.18], [-7.25, 0.92, 41.18], [-2.78, 1.22, 39.61], [-5.15, 4.66, 39.61], [-7.25, 0.92, 38.03], [-4.89, 4.96, 38.03], [-5.59, 0.78, 37.66], [-3.23, 5.1, 37.66], [-3.23, 2.24, 37.15], [-5.59, 3.64, 37.15], [-4.89, 2.1, 36.77], [-7.25, 3.78, 36.77], [-2.9, 4.04, 35.2], [-5.08, 1.83, 35.17], [-7.26, 3.88, 33.66], [-4.9, 2.19, 33.59], [-5.59, 3.77, 33.32], [-3.26, 2.32, 33.03], [-3.24, 5.19, 32.69], [-5.66, 0.94, 32.7], [-4.95, 5.11, 32.4], [-7.34, 1.06, 32.26], [-5.33, 4.9, 30.86]], "largest_force_eV_per_A": 0.045}, "notes_on_the_results": {"warnings": ["r²SCAN all but closes InN's gap, so its edges are less sure.", "Alone, the slab of Si₂N₂O has states deep in its gap, as a face that isn't fully reconstructed does. Its bare levels, the dipole and the work may therefore be far from a real surface's, and so may the line-up where the crystals hardly bond.", "The joined cell has rearranged, moving an atom of N in InN by 1.4 Å, and another search could end elsewhere.", "Alone, the slab of Si₂N₂O has rearranged, moving an atom of O by 1.5 Å. Its bare levels are that slab's, and the work is measured against it.", "The joined cell is the search's own, and wasn't started again from the lower bare film, so it may not be the lowest. A lower one would have a higher work, and could have another line-up and dipole.", "The comparison with measurements had each search's own bare slabs and joined cell, so it doesn't test a work that is found this way.", "The comparison with measurements had no search of the whole zone, and took every spin–orbit shift from r²SCAN, so it doesn't test how the edges of InN are found here."]}, "run_times": ["structure search with the learned potential PET-MAD and D3 (278 atoms): 735 s on 16 vCPUs (AMD EPYC).", "r²SCAN+rVV10 potentials and edges of a bulk crystal in our DFT code, 2 runs (4 to 10 atoms): 4 to 12 s each on 16 vCPUs (AMD EPYC).", "HSE06 band edges of a bulk crystal in our DFT code, 2 runs (4 to 10 atoms): 6 to 7 s each on 16 vCPUs (AMD EPYC).", "r²SCAN+rVV10 relaxation of a slab in our DFT code, 3 runs (128 to 278 atoms): 139 to 692 s each on 16 vCPUs (AMD EPYC).", "r²SCAN+rVV10 single point of a slab in our DFT code, 3 runs (128 to 278 atoms): 62 to 1,073 s each on 16 vCPUs (AMD EPYC, Intel Xeon).", "r²SCAN+rVV10 relaxation of the film that starts from the table's slab in our DFT code (150 atoms): 313 s on 16 vCPUs (Intel Xeon).", "r²SCAN+rVV10 single point of the film that starts from the table's slab in our DFT code (150 atoms): 178 s on 16 vCPUs (Intel Xeon).", "HSE06 band edges of InN, at listed points and over the zone, in our DFT code (4 atoms): 10 s on 16 vCPUs (AMD EPYC).", "HSE06 band edges of InN over the zone, without and with spin–orbit coupling, each started from r²SCAN, in our DFT code (4 atoms): 100 s on 16 vCPUs (Intel Xeon).", "HSE06 band edges of Si₂N₂O, at listed points and over the zone, in our DFT code (10 atoms): 11 s on 16 vCPUs (AMD EPYC)."]}